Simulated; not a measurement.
{"formula": "CoSc6Se5", "space_group": "C2/m", "property": "magnetic ground state among collinear orders", "method": {"name": "r²SCAN", "program": "dft", "known_error": "On metals of V to Ni other than oxides and halides in our tests, it told rightly whether a magnet has a net moment or is an antiferromagnet in 82 of 96, made strong magnets' net moments 14% too large on average, and gave moments to 13 of 22 that have no magnetic order. Its competing phases and elements may have used any of our builds. Put on one zero, their energies agreed within 0.13 meV per atom in nine of ten, but about one magnetic run in fifty ended in another state."}, "notes": ["The moments are spins alone, and a site's is that within a sphere whose radius is about 0.4 of its atom's shortest bond.", "A label such as Sc1 counts that element's sites, in the structure's order.", "Plain r²SCAN's moments in the antiferromagnetic metals that we tested were about right where the measured ones are large, but 1 to 2 μB too high where those are about 2 μB or less. Plain r²SCAN also gives moments, small or large, to many metals that have no magnetic order."], "caution": "Some of these results are doubtful; see the notes after them.", "values": {"magnetic_order": "antiferromagnetic", "kind_of_order_is_decided_in_this_method": true, "net_moment_μB_per_formula_unit": 0.0, "site_moments_μB": {"Co": [0.31, -0.31], "Sc1": [0.07, -0.07], "Sc2": [0.08, -0.08]}, "list_of_orders": [{"order": "parallel spins", "energy_meV_per_magnetic_atom": -28}, {"order": "no moments", "energy_meV_per_magnetic_atom": 0}]}, "structure": {"cell": {"a": 6.715, "b": 11.639, "c": 6.7, "beta": 110.04}, "sites": [["Co", "2a", 0, 0, 0], ["Sc", "4i", 0.2219, 0, 0.7684], ["Sc", "8j", 0.2196, 0.1488, 0.223], ["Se", "2d", 0, 0.5, 0.5], ["Se", "4g", 0, 0.335, 0], ["Se", "4h", 0, 0.1749, 0.5]], "relaxed_in": "r²SCAN", "starting_structure": "a guess, made by putting other elements into another crystal's structure, and relaxing or resizing it with learned potentials"}, "ground_state": {"method": "r²SCAN", "program": "dft", "energy_above_hull_meV_per_atom": 0}, "notes_on_the_results": {"notes": ["By their coarse meshes of k-points, the list's energies can be several meV off.", "Spins are opposed in all of the Co–Co pairs at 6.70 Å and in none at 6.72 Å. The spins form alternating (001) layers, 6.3 Å apart.", "This is the lowest state found from six collinear starts. The list's distances and energies, per Co, are from rougher runs with fewer k-points, on the structure relaxed from parallel spins. With the two compared states relaxed and with the full k-points, this state lies 7.4 meV per Co below the state whose large Co spins are parallel."]}}